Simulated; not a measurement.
{"reaction": "Ru(MeCp)2 + OH → Ru(cyclo[C(CH2)CHCHCHCH])(MeCp) + H2O", "what": "Abstraction in the gas: OH takes H from C.", "abbreviations": {"MeCp": "methylcyclopentadienyl, C6H7"}, "about": "One reaction of two uncharged molecules in the gas. The first is a precursor for atomic layer or chemical vapour deposition, a fragment of one or the product of its earlier exchanges, and the other a co-reactant, etchant, by-product or radical that it may meet. Such reactions run where doses overlap, and are only analogues of those on a surface. The reaction was listed by rule, so the same pair may react faster in another way, and its molecules may never have been made. Each is taken as a monomer, though some, such as BH3 and many of Al's, dimerise. Formulas show which atoms are joined, and no multiple bonds.", "method": {"program": "PySCF 2.15.1, in Gaussian basis sets with density fitting. Elements beyond Kr have scalar-relativistic core potentials, and lighter ones no relativity.", "search": "The learned potential OrbMol-v2 searched each molecule's shapes, conformers and spins. It sought the path from random guesses with the bonds half made, and by drawing the free molecules together, and followed each saddle down on both sides. Isomers of one complex are taken to interconvert freely.", "structures": "The lowest few forms of each molecule and the lowest path's saddles were relaxed in ωB97X-D3(BJ), in def2-TZVP with def2-SVP on C and H. So were that path's intermediates, and the reactants' complex and the deepest one where the potential binds them by over 34 kJ/mol, in one whole spin. That functional also gave the harmonic vibrations (by finite differences), the dipoles, the Mayer bond orders and the Hirshfeld charges, whose free atoms are spherical, spin-restricted Hartree–Fock ones.", "energies": "Single points on those structures in def2-TZVPD, with no counterpoise correction. ωB97M-V is the main method, and each molecule has the spin that is lowest in it. Open shells are unrestricted, and so is a singlet saddle, pair's complex or molecule with a partly filled d shell, where ωB97X-D3(BJ) finds that lower. Those states were tested for stability only in that functional, from which the others start. The d⁰ molecules of Cr, Ru and Os were tested too, unless a doubt says otherwise, but are taken as open shells only where all four functionals prefer that by 8 kJ/mol or more, since exact exchange favours it. Other singlet molecules are restricted and untested. r²SCAN has no exact exchange, and usually puts barriers too low. Spin–orbit coupling is left out, but for the levels of free O, OH and halogen atoms, which are from separate first-order PBE0 runs in our DFT code.", "thermal_terms": "Ideal gases at 1 bar, of rigid rotors with unscaled harmonic vibrations, each in one conformer. The entropy of modes under about 100 cm⁻¹ is damped by Grimme's formula. All the methods share these terms.", "rates": "Transition-state theory from the free reactants over each saddle, with Eckart's tunnelling. That is in series with their meeting, as hard spheres 5 Å across, and with the products' parting, by detailed balance with such a meeting (or for a single product, with its falling apart at kT/h). They're forward rates, in the limit of high pressure, with any complex in a steady state. An error of 10 kJ/mol changes one eightfold at 300 °C. The shared entropies' error can be tenfold too, and isn't in the spread."}, "known_errors": ["Against measurements on small molecules, ωB97M-V missed three of our five marks. Its reaction enthalpies are off by 7 kJ/mol on average (8%) in 27 cases with no transition metal, which passed, and by 20 (24%) in 14 with one, which missed. Its 16 rates of abstraction are off threefold on average, which passed. Its 12 other rates are off twentyfold, and their changes between like cases by 106%, which missed. The worst are its only two of transition metals: Ti(NMe2)4 with NH3 is ten million times too slow, for no known reason, and Fe(CO)4 with H2, which changes spin, 20,000 times too fast. Its 20 activation energies are off by 7 kJ/mol (42%), which missed. In that order CCSD(T), which lacks that Ti case, is off by 6%, 16%, elevenfold, eightfold and 21%. Four more cases have no calculated rate. Nearly all the rates are of silanes and germanes, and none is of Mo, W, Ru, Rh or Ir, nor of an exchange between centres, a silylation, an addition to an oxo or a transfer of O.", "In 47 random cases with a rate, most of them small, a separate search from other random starts gave one over ten times higher in 1 (2%), by 300,000 times, and over ten times lower in 2.", "DFT refines only the potential's lowest saddle for a stage, unless that fails. "], "molecules": {"Ru(MeCp)2": {"spin": "singlet", "reacting_bonds": ["C–H 1.10 Å, order 0.96"], "charges_e": ["Ru +0.30", "C -0.11"], "dipole_D": 0.61, "symmetry_number": 2}, "OH": {"spin": "doublet", "dipole_D": 1.75, "symmetry_number": 1}, "Ru(cyclo[C(CH2)CHCHCHCH])(MeCp)": {"spin": "doublet", "charges_e": ["Ru +0.30"], "dipole_D": 0.42, "symmetry_number": 1}, "H2O": {"spin": "singlet", "reacting_bonds": ["O–H 0.96 Å, order 1.00"], "dipole_D": 2.05, "symmetry_number": 2}}, "reaction_enthalpy_at_298_K_kJ_mol": {"ωB97M-V": -99.5, "PW6B95-D3(BJ)": -104.6, "PBE0-D3(BJ)": -104.0, "r²SCAN-D4": -113.8, "range": "14.3 kJ/mol, 14% of their mean size", "signs": "agree"}, "of_which_zero_point_kJ_mol": -3.0, "reaction_entropy_at_298_K_J_mol_K": 13.6, "ωB97M-V_reaction_free_energy_at_1_bar_kJ_mol": {"100 °C": -104.5, "200 °C": -106.0, "300 °C": -107.5, "400 °C": -109.1}, "paths": [{"whole_spin": "doublet", "tries": 224, "path": "The lowest found. A lower one may exist.", "stages": [{"saddle_between": "the reactants' complex and the products' complex, by descents in DFT", "imaginary_mode_cm-1": "962i", "enthalpy_over_the_free_reactants_at_298_K_kJ_mol": {"ωB97M-V": -10.9, "PW6B95-D3(BJ)": -21.9, "PBE0-D3(BJ)": -25.7, "r²SCAN-D4": -40.5, "range": "29.6 kJ/mol, 120% of their mean size", "signs": "agree"}, "of_which_zero_point_kJ_mol": -3.1, "entropy_at_298_K_J_mol_K": -139.2, "parting": ["C–H 1.21 Å, order 0.70"], "forming": ["O–H 1.34 Å, order 0.34"], "charge_on_the_first_reactants_atoms_e": 0.12, "spin_on_them": 0.37, "structure_Å": "Ru 0.00 0.00 0.00; C -2.97 1.34 -0.43; H -3.50 0.45 -0.79; H -3.07 1.32 0.77; H -3.50 2.27 -0.71; C -1.52 1.34 -0.78; C -0.50 2.11 -0.14; H -0.65 2.78 0.71; C 0.74 1.88 -0.81; H 1.70 2.32 -0.56; C 0.49 0.96 -1.88; H 1.23 0.58 -2.59; C -0.90 0.62 -1.86; H -1.41 -0.04 -2.55; C -2.28 -2.06 1.24; H -2.39 -2.96 1.86; H -2.71 -2.28 0.25; H -2.87 -1.25 1.70; C -0.83 -1.68 1.11; C 0.08 -2.16 0.12; H -0.17 -2.83 -0.70; C 1.38 -1.62 0.40; H 2.29 -1.80 -0.18; C 1.28 -0.80 1.56; H 2.09 -0.25 2.04; C -0.09 -0.84 2.01; H -0.48 -0.36 2.90; O -2.77 1.31 2.08; H -1.85 0.99 1.92"}], "lowest_complexes_found": [{"what": "the reactants' complex", "enthalpy_over_the_free_reactants_at_298_K_kJ_mol": {"ωB97M-V": -19.7, "PW6B95-D3(BJ)": -18.8, "PBE0-D3(BJ)": -20.2, "r²SCAN-D4": -23.1, "range": "4.3 kJ/mol, 21% of their mean size", "signs": "agree"}, "entropy_at_298_K_J_mol_K": -115.7, "parting": ["C–H 1.10 Å, order 0.95"], "forming": ["O–H 2.65 Å, order 0.02"], "charge_on_the_first_reactants_atoms_e": 0.05, "spin_on_them": 0.01}]}], "rates": {"°C": [100, 200, 300, 400], "log10_rate_constant_cm3_per_molecule_and_s": {"ωB97M-V": [-12.2, -12.3, -12.4, -12.5], "PW6B95-D3(BJ)": [-10.7, -11.1, -11.4, -11.6], "PBE0-D3(BJ)": [-10.2, -10.7, -11.1, -11.3], "r²SCAN-D4": [-9.3, -9.5, -9.8, -10.2], "range": [2.9, 2.8, 2.6, 2.3]}, "ωB97M-V_log10_chance_per_collision": [-2.9, -3.1, -3.3, -3.3], "ωB97M-V_limited_at_300_°C_by": "a saddle", "ωB97M-V_tunnelling_factor_at_the_highest_saddle": [1.0, 1.0, 1.0, 1.0]}, "doubts": ["Some of these results are doubtful; see the notes after them."], "notes_on_the_results": {"doubts": ["Its highest saddle lies below the free reactants in electronic energy, where transition-state theory overstates the rate. No barrier was sought on the way into the complex before it."]}, "run_times": ["search over shapes, conformers and spins, with the learned potential OrbMol-v2, 2 runs (26 to 27 atoms): 186 to 239 s each on 16 vCPUs (AMD EPYC).", "ωB97X-D3(BJ) relaxations and vibrations, and single points in four functionals, in PySCF, 2 runs (26 to 27 atoms): 5,240 to 9,373 s each on 8 vCPUs (Intel Xeon).", "search over shapes, conformers and spins, with the learned potential OrbMol-v2, 2 runs (2 to 3 atoms): 9 to 13 s each on 4 vCPUs (Intel Xeon).", "ωB97X-D3(BJ) relaxations and vibrations, and single points in four functionals, in PySCF, 2 runs (2 to 3 atoms): 7 to 18 s each on 4 vCPUs (AMD EPYC).", "search for a reaction's path, with the learned potential OrbMol-v2, 2 runs (29 atoms): 1,359 to 1,387 s each on 16 vCPUs (AMD EPYC).", "ωB97X-D3(BJ) saddle search and vibrations, and single points in four functionals, in PySCF (29 atoms): 12,328 s on 16 vCPUs (AMD EPYC).", "ωB97X-D3(BJ) relaxation of a complex, its vibrations, and single points in four functionals, in PySCF (29 atoms): 6,788 s on 16 vCPUs (AMD EPYC)."]}